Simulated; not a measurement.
{"material": "Pnma MoO₃(100) on Pm-3m LaAlO₃(110)", "family": "junctions of semiconductors and insulators", "design": {"substrate": "LaAlO3 Pm-3m", "film": "MoO3", "fit": 1}, "method": "One abrupt interface between two stoichiometric slabs in vacuum, at 0 K, with the film strained to the substrate. Indices are on the axes of each space group's standard setting. Each crystal was relaxed beforehand in r²SCAN+rVV10 in VASP. The learned potential PET-MAD ranked its faces and endings, and with D3 chose the arrangement, and but for magnetic metals and some other magnets set the film's thinning and inner displacements and each slab's far face, which DFT holds as they are. r²SCAN+rVV10 in our DFT code (PAW, 480 eV, dipole correction) relaxed up to 6 Å on each side of the interface, and the same atoms of each slab alone, for up to three pairs of endings. The values are those of the pair with the highest work of separation less the cost of its two cuts, which is the potential's less what the bare slabs gain in DFT. Band edges are those of the unstrained bulk crystals in HSE06, plus any spin–orbit shift from r²SCAN in VASP, lined up by the atoms' potentials in each slab's middle, and followed to the interface along any field there.", "check_against_measurements": {"summary": "The valence offsets were compared with published measurements on 103 pairs, whatever face was measured, and the conduction offsets on 40, many of them derived from measured gaps. They were 0.91 and 0.93 eV off (root mean square). Half of the valence offsets were within 0.38 eV, but 19 missed by over 1 eV, and the worst by 3.9 eV. Sorted afterwards, those with a face that is said to be made neutral by a partly filled plane, or with a warning of a field, did no better than predicting no change, and those with a gap of over 6 eV were about 1.2 eV off. The work and the dipole are unchecked. About a fifth of the library was added after this comparison: most of its magnets, ordered alloys and semimetals, every crystal of over 24 atoms, and those with Pr, Nd or a noble gas.", "properties": {"valence offset": {"bar": "missed, with a mean error in a change of 0.92 eV, against a bar of 0.35 and 1.76 for predicting no change", "least_change_taken_as_resolved": "0.95 eV"}, "conduction offset": {"bar": "missed, with a mean error in a change of 0.70 eV, against a bar of 0.35 and 1.42 for predicting no change", "least_change_taken_as_resolved": "0.95 eV"}}}, "warnings": ["Nothing tests how far the two crystals would react in time, or whether this interface could be grown. Other faces, endings or oxygen contents can give very different values."], "caution": "Some of these results are doubtful; see the notes after them.", "substrate": {"formula": "LaAlO3", "space_group": "Pm-3m", "lattice_lengths_A": [3.775, 3.775, 3.775], "face": "(110)", "cells_in_the_ending": 1, "outer_planes_before_relaxing": "O, LaAlO at 1.3 Å, O₂ at 2.7 Å (the cut goes through a plane of O₂, and leaves it partly filled, with O)", "on_the_relaxed_bare_face": "each element's outermost atom lies at a depth of 0.0 Å for O, 0.9 Å for La and 1.1 Å for Al", "hse06_gap_eV": 4.87, "r2scan_rvv10_gap_without_spin_orbit_coupling_eV": 4.0, "spin_orbit_coupling_included": true, "bare_ionisation_energy_eV": 7.39, "bare_electron_affinity_eV": 2.53}, "film": {"formula": "MoO3", "space_group": "Pnma", "lattice_lengths_A": [13.616, 3.687, 3.901], "face": "(100)", "cells_in_the_ending": 1, "outer_planes_before_relaxing": "O, MoO at 1.8 Å, O at 2.2 Å", "on_the_relaxed_bare_face": "each element's outermost atom lies at a depth of 0.0 Å for O and 1.7 Å for Mo", "note": "The lattice lengths are the unstrained crystal's, and the bare levels the strained film's.", "hse06_gap_eV": 3.2, "r2scan_rvv10_gap_without_spin_orbit_coupling_eV": 2.25, "spin_orbit_coupling_included": true, "bare_ionisation_energy_eV": 9.54, "bare_electron_affinity_eV": 6.34}, "fit": "3 cells of MoO₃(100) on 2 of LaAlO₃(110), with [001] along [001], in 40.3 Å² and 142 atoms; the film is strained by −3.2% and −3.5% in the plane and +4.8% along its normal", "values": {"valence_offset_eV": -1.74, "conduction_offset_eV": -3.41, "work_of_separation_J_per_m2": 0.4, "shortest_distance_across_A": 2.68, "interface_dipole_eV": 0.4, "alignment": "staggered (type II), with the lower conduction edge in MoO₃ and the higher valence edge in LaAlO₃"}, "standard_errors": {}, "definitions": {"valence_offset_eV": "The film's valence edge less the substrate's.", "conduction_offset_eV": "The film's conduction edge less the substrate's.", "work_of_separation_J_per_m2": "The energy to part the interface into two relaxed slabs, with the film still strained.", "shortest_distance_across_A": "The shortest distance between an atom of the substrate and one of the film.", "interface_dipole_eV": "How far joining raises the film's levels against the substrate's, from where a common vacuum level puts them."}, "search": ["the learned potential PET-MAD, with D3's dispersion, relaxed 32 placings, and has a work of separation of 0.72 J/m² for this one", "LaAlO₃ ends, before relaxing and in one cell of its face, in O, LaAlO at 1.3 Å, O₂ at 2.7 Å (the cut goes through a plane of O₂, and leaves it partly filled, with O)", "MoO₃ ends, before relaxing and in one cell of its face, in O, MoO at 1.8 Å, O at 2.2 Å"], "other_endings": [], "bonding": "shortest distance across 2.68 Å (O–La, the film's atom first); contacts within 1.17 times their covalent radii and 0.7 Å of both atoms' shortest: O–La 5.0 per nm² at 2.68–2.95 Å", "structure": {"cell_A": [[3.775, 0.0, 0.0], [0.0, 10.677, 0.0], [0.0, 0.0, 53.76]], "symbols": "O La Al O O O La Al O O O La Al O O O La Al O O O La Al O O O La Al O O O La Al O O O La Al O O O La Al O O O La Al O O O La Al O O O La Al O O O La Al O O O La Al O O O Mo O O O O Mo O O Mo O O O O Mo O O Mo O O O O Mo O O Mo O O O O Mo O O Mo O O O O Mo O O Mo O O O O Mo O O Mo O O O O Mo O O Mo O O O O Mo O O Mo O O O O Mo O", "substrate_atoms": 70, "positions_from_the_learned_potential_A": [[1.89, 4.32, 6.5], [0.0, 5.28, 7.47], [1.89, 2.82, 7.58], [0.0, 2.53, 7.4], [1.89, 1.28, 8.71], [1.89, 3.9, 9.03], [3.77, 2.65, 10.21], [1.89, 5.34, 10.19], [0.0, 5.36, 10.19], [1.89, 4.06, 11.6], [1.89, 1.38, 11.48], [0.0, 0.0, 12.86], [1.89, 2.67, 12.86], [0.0, 2.67, 12.86], [1.89, 1.33, 14.2], [1.89, 4.0, 14.2], [0.0, 2.67, 15.53], [1.89, 0.0, 15.53], [0.0, 0.0, 15.53], [1.89, 4.0, 16.87], [1.89, 1.33, 16.87], [0.0, 0.0, 18.2], [1.89, 2.67, 18.2], [0.0, 2.67, 18.2], [1.89, 1.39, 19.58], [1.89, 4.09, 19.42], [3.77, 2.63, 20.86], [1.89, 10.67, 20.88], [0.0, 0.02, 20.83], [1.89, 3.86, 21.97], [1.89, 1.22, 22.37], [3.77, 10.64, 23.75], [1.89, 2.8, 23.41], [0.0, 2.58, 23.48], [1.89, 4.2, 24.55], [1.89, 9.66, 6.5], [0.0, 10.61, 7.47], [1.89, 8.16, 7.58], [0.0, 7.87, 7.4], [1.89, 6.62, 8.71], [1.89, 9.23, 9.03], [3.77, 7.99, 10.21], [1.89, 0.0, 10.19], [0.0, 0.02, 10.19], [1.89, 9.4, 11.6], [1.89, 6.72, 11.48], [0.0, 5.34, 12.86], [1.89, 8.01, 12.86], [0.0, 8.01, 12.86], [1.89, 6.67, 14.2], [1.89, 9.34, 14.2], [0.0, 8.01, 15.53], [1.89, 5.34, 15.53], [0.0, 5.34, 15.53], [1.89, 9.34, 16.87], [1.89, 6.67, 16.87], [0.0, 5.34, 18.2], [1.89, 8.01, 18.2], [0.0, 8.01, 18.2], [1.89, 6.73, 19.58], [1.89, 9.43, 19.42], [3.77, 7.98, 20.87], [1.89, 5.34, 20.87], [0.0, 5.36, 20.83], [1.89, 9.17, 21.95], [1.89, 6.56, 22.38], [0.0, 5.24, 23.69], [1.89, 8.14, 23.42], [0.0, 7.9, 23.56], [1.89, 9.63, 24.49], [0.18, 3.66, 47.26], [0.27, 3.66, 45.59], [2.01, 3.65, 45.3], [0.03, 1.88, 44.98], [0.09, 3.65, 42.99], [1.88, 1.87, 42.67], [3.62, 1.87, 42.37], [3.71, 1.87, 40.7], [1.82, 3.65, 40.0], [1.72, 3.67, 38.33], [3.76, 3.71, 38.05], [1.98, 1.9, 37.72], [1.94, 3.67, 35.84], [0.16, 1.85, 35.52], [2.2, 1.9, 35.23], [2.09, 1.93, 33.56], [0.21, 3.7, 32.87], [0.29, 3.7, 31.2], [2.03, 3.7, 30.88], [0.06, 1.95, 30.53], [0.11, 3.69, 28.24], [1.91, 1.91, 28.07], [3.65, 1.86, 27.82], [3.76, 1.55, 26.15], [0.18, 0.1, 47.26], [0.27, 0.1, 45.59], [2.01, 0.1, 45.3], [0.03, 8.99, 44.98], [0.09, 0.09, 42.99], [1.88, 8.99, 42.67], [3.62, 8.99, 42.37], [3.71, 8.99, 40.7], [1.82, 0.09, 40.0], [1.72, 0.11, 38.33], [3.76, 0.15, 38.05], [1.98, 9.02, 37.72], [1.94, 0.11, 35.84], [0.16, 8.97, 35.52], [2.2, 9.02, 35.23], [2.09, 9.05, 33.56], [0.21, 0.15, 32.87], [0.29, 0.17, 31.21], [2.03, 0.17, 30.9], [0.07, 9.04, 30.58], [0.12, 0.18, 28.61], [1.9, 9.05, 28.38], [3.64, 9.04, 28.09], [3.75, 9.07, 26.42], [0.18, 7.22, 47.26], [0.27, 7.22, 45.59], [2.01, 7.21, 45.3], [0.03, 5.43, 44.98], [0.09, 7.21, 42.99], [1.88, 5.43, 42.67], [3.62, 5.43, 42.37], [3.71, 5.43, 40.7], [1.82, 7.21, 40.0], [1.72, 7.23, 38.33], [3.76, 7.27, 38.05], [1.98, 5.46, 37.72], [1.94, 7.23, 35.84], [0.16, 5.41, 35.52], [2.2, 5.46, 35.23], [2.09, 5.49, 33.56], [0.21, 7.26, 32.87], [0.29, 7.24, 31.21], [2.03, 7.23, 30.9], [0.06, 5.46, 30.51], [0.12, 7.23, 28.61], [1.91, 5.47, 28.15], [3.63, 5.52, 27.88], [3.74, 5.82, 26.22]], "relaxed_positions_A": [[1.89, 4.32, 6.5], [0.0, 5.28, 7.47], [1.89, 2.82, 7.58], [0.0, 2.53, 7.4], [1.89, 1.28, 8.71], [1.89, 3.9, 9.03], [3.77, 2.65, 10.21], [1.89, 5.34, 10.19], [0.0, 5.36, 10.19], [1.89, 4.06, 11.6], [1.89, 1.38, 11.48], [0.0, 0.0, 12.86], [1.89, 2.67, 12.86], [0.0, 2.67, 12.86], [1.89, 1.33, 14.2], [1.89, 4.0, 14.2], [0.0, 2.67, 15.53], [1.89, 0.0, 15.53], [0.0, 0.0, 15.53], [1.89, 4.0, 16.87], [1.89, 1.33, 16.87], [0.0, 0.0, 18.2], [1.89, 2.67, 18.2], [0.0, 2.67, 18.2], [1.89, 1.4, 19.61], [1.89, 4.08, 19.47], [3.77, 2.65, 20.86], [1.89, 10.68, 20.9], [-0.0, 0.03, 20.89], [1.89, 3.89, 22.03], [1.89, 1.25, 22.4], [3.77, 10.65, 23.68], [1.89, 2.81, 23.46], [-0.0, 2.57, 23.56], [1.89, 4.22, 24.6], [1.89, 9.66, 6.5], [0.0, 10.61, 7.47], [1.89, 8.16, 7.58], [0.0, 7.87, 7.4], [1.89, 6.62, 8.71], [1.89, 9.23, 9.03], [3.77, 7.99, 10.21], [1.89, 0.0, 10.19], [0.0, 0.02, 10.19], [1.89, 9.4, 11.6], [1.89, 6.72, 11.48], [0.0, 5.34, 12.86], [1.89, 8.01, 12.86], [0.0, 8.01, 12.86], [1.89, 6.67, 14.2], [1.89, 9.34, 14.2], [0.0, 8.01, 15.53], [1.89, 5.34, 15.53], [0.0, 5.34, 15.53], [1.89, 9.34, 16.87], [1.89, 6.67, 16.87], [0.0, 5.34, 18.2], [1.89, 8.01, 18.2], [0.0, 8.01, 18.2], [1.89, 6.74, 19.61], [1.89, 9.42, 19.47], [3.77, 7.99, 20.87], [1.89, 5.34, 20.89], [-0.0, 5.38, 20.89], [1.89, 9.21, 22.03], [1.89, 6.59, 22.41], [-0.0, 5.27, 23.66], [1.89, 8.16, 23.48], [-0.0, 7.89, 23.63], [1.88, 9.65, 24.56], [0.18, 3.56, 47.16], [0.28, 3.56, 45.5], [2.02, 3.56, 45.2], [0.03, 1.78, 44.88], [0.1, 3.56, 42.89], [1.89, 1.78, 42.58], [3.62, 1.78, 42.28], [3.71, 1.78, 40.61], [1.83, 3.56, 39.9], [1.72, 3.57, 38.24], [3.76, 3.61, 37.96], [1.98, 1.8, 37.63], [1.95, 3.57, 35.74], [0.16, 1.75, 35.42], [2.2, 1.81, 35.14], [2.1, 1.83, 33.47], [0.21, 3.61, 32.77], [0.32, 3.6, 31.11], [2.06, 3.59, 30.8], [0.06, 1.84, 30.45], [0.12, 3.59, 28.32], [1.92, 1.8, 28.15], [3.67, 1.76, 27.88], [3.76, 1.47, 26.22], [0.18, 0.0, 47.16], [0.28, 0.0, 45.5], [2.02, -0.0, 45.2], [0.03, 8.9, 44.88], [0.1, -0.0, 42.89], [1.89, 8.89, 42.58], [3.62, 8.9, 42.28], [3.71, 8.89, 40.61], [1.83, -0.0, 39.9], [1.72, 0.01, 38.24], [3.76, 0.05, 37.96], [1.98, 8.92, 37.63], [1.95, 0.01, 35.74], [0.16, 8.87, 35.42], [2.2, 8.93, 35.14], [2.1, 8.95, 33.47], [0.21, 0.05, 32.77], [0.32, 0.06, 31.11], [2.05, 0.07, 30.83], [0.06, 8.94, 30.54], [0.13, 0.05, 28.66], [1.91, 8.94, 28.35], [3.66, 8.93, 28.07], [3.76, 8.87, 26.42], [0.18, 7.12, 47.16], [0.28, 7.12, 45.5], [2.02, 7.12, 45.2], [0.03, 5.34, 44.88], [0.1, 7.12, 42.89], [1.89, 5.34, 42.58], [3.62, 5.34, 42.28], [3.71, 5.33, 40.61], [1.83, 7.12, 39.9], [1.72, 7.13, 38.24], [3.76, 7.17, 37.96], [1.98, 5.36, 37.63], [1.95, 7.13, 35.74], [0.16, 5.31, 35.42], [2.2, 5.37, 35.14], [2.1, 5.39, 33.47], [0.21, 7.17, 32.77], [0.32, 7.14, 31.11], [2.06, 7.13, 30.84], [0.06, 5.35, 30.46], [0.13, 7.15, 28.71], [1.92, 5.39, 28.22], [3.66, 5.42, 27.95], [3.76, 5.72, 26.3]], "largest_force_eV_per_A": 0.154}, "notes_on_the_results": {"warnings": ["LaAlO₃'s bare levels, and so the dipole, are those of its partly filled plane, and may be far from a real surface's. So may the line-up, where the crystals hardly bond.", "The joined cell has next to no gap in r²SCAN, so the offsets depend on how the states there are filled."]}, "run_times": ["structure search with the learned potential PET-MAD and D3 (142 atoms): 444 s on 16 vCPUs (AMD EPYC).", "r²SCAN+rVV10 potentials and edges of a bulk crystal in our DFT code, 2 runs (5 to 16 atoms): 4 to 6 s each on 16 vCPUs (AMD EPYC).", "HSE06 band edges of a bulk crystal in our DFT code, 2 runs (5 to 16 atoms): 5 to 13 s each on 16 vCPUs (AMD EPYC, Intel Xeon).", "r²SCAN+rVV10 relaxation of a slab in our DFT code, 3 runs (70 to 142 atoms): 60 to 895 s each on 16 vCPUs (AMD EPYC).", "r²SCAN+rVV10 single point of a slab in our DFT code, 3 runs (70 to 142 atoms): 32 to 187 s each on 16 vCPUs (AMD EPYC, Intel Xeon)."]}